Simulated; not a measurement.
{"formula": "ZrTa4S8", "space_group": "P6_3/mmc", "property": "Bader charges", "method": {"name": "r²SCAN, with Bader's analysis of the density", "program": "our DFT code", "known_error": "In our tests on over 100 crystals, our DFT code's and VASP's mean charges of an element differed by 0.01 e in the median, and by about 0.3 e at most, in perchlorates, where our DFT code's match a calculation with all the electrons."}, "notes": ["Sites are numbered by element in the order of the structure's list, and are given only where an element's atoms differ by 0.05 e or more.", "A Bader charge is not an oxidation state: in a salt it's usually smaller, and in an alloy it also counts how the atoms share the space.", "Our own script averages the atoms' charges, and gives any maximum of the density on a bond between two like atoms of a non-metal or metalloid to those atoms.", "Electrons between the atoms, as in an electride, count as an atom's unless the density has a maximum there.", "The values leave out spin–orbit coupling."], "caution": "The crystal's structure or ground state is in some doubt; see the notes after the results.", "structure": {"cell": {"a": 6.655, "c": 12.955}, "sites": [["Zr", "2a", 0, 0, 0], ["Ta", "2b", 0, 0, 0.25], ["Ta", "6h", 0.4943, 0.9886, 0.25], ["S", "4f", "1/3", "2/3", 0.1264], ["S", "12k", 0.1686, 0.3372, 0.6288]], "relaxed_in": "r²SCAN", "starting_structure": "a guess, made by putting other elements into another crystal's structure, and relaxing or resizing it with learned potentials"}, "values": {"mean_charges_e": {"Zr": 2.08, "Ta": 1.62, "S": -1.07}, "charges_of_unlike_sites_e": {"S1": -0.97, "S2": -1.1}, "mean_basin_volumes_Å3": {"Zr": 13.1, "Ta": 13.4, "S": 22.7}}, "ground_state": {"method": "r²SCAN", "program": "our DFT code", "energy_above_hull_meV_per_atom": 0, "magnetic_order": "none"}, "notes_on_the_results": {"notes": ["The remaining notes are on the crystal's structure and ground state.", "The ground state's bands, in r²SCAN, touch or overlap only slightly, and that functional can close a real gap.", "Spin–orbit coupling takes the ground state's density of states at the Fermi level from 0.08 to 0.06 per eV per atom."]}, "run_times": {"this_property": ["Our DFT code, r²SCAN single point with Bader charges (26 atoms, 256 k-points): 65 s on 16 vCPUs (Intel Xeon)."]}}